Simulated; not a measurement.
{"formula": "KGeBS4", "space_group": "P2_1", "property": "orbital make-up of the electronic states", "method": {"name": "r²SCAN, with Löwdin's projections of the states", "program": "our DFT code", "known_error": "In our tests on 61 crystals, our DFT code and VASP agreed within 0.05 eV on a centre and 1 point on a share nine times in ten, but another choice of orbitals often changes a share by 10 to 60% of itself, and typically moves a centre by 0.1 eV, or by 0.3 for an early metal's d and 0.7 for a metal's p."}, "notes": ["Our DFT code projects the states on free atoms' orbitals, made orthogonal by Löwdin's method, and our own script averages over energy, so counts and shares are approximate.", "A shell's centre is the mean energy of the middle 80% of its filled states, over all its element's atoms, and its marks are the means around their 10% and 90% points. Its count includes its share of the bonds, so a formally empty shell has one too.", "Energies are from the valence-band top, and states are counted down to −17 eV. A shell may have gaps between its marks, so its centre is a mean and needn't be a level. Weight in a distant band can pull a mark far out, and the centre too.", "The shares of the highest filled and the lowest empty state are means over any states that are degenerate with them. Those within 0.3 eV can differ, since a flatter band nearby can outweigh that state.", "The rest of the states lies in shells that aren't named, such as most elements' outer s, or in no orbital, as between the atoms. Most metals' empty p shells aren't projected on, so their neighbours' counts and shares take in part of that weight.", "The remaining notes are on the crystal's structure and ground state.", "The gap in r²SCAN is typically 20 to 30% too narrow, by our tests."], "structure": {"cell": {"a": 6.487, "b": 15.308, "c": 7.106, "beta": 109.93}, "sites": [["K", "2a", 0.043, 0, 0.1507], ["K", "2a", 0.4488, 0.1991, 0.8146], ["Ge", "2a", 0.0774, 0.3186, 0.2933], ["Ge", "2a", 0.3486, 0.514, 0.4863], ["B", "2a", 0.2014, 0.6806, 0.5401], ["B", "2a", 0.413, 0.8626, 0.711], ["S", "2a", 0.0643, 0.1829, 0.3896], ["S", "2a", 0.1243, 0.6123, 0.2893], ["S", "2a", 0.1998, 0.3976, 0.5756], ["S", "2a", 0.2558, 0.8594, 0.9008], ["S", "2a", 0.2872, 0.3383, 0.1083], ["S", "2a", 0.3032, 0.7895, 0.4814], ["S", "2a", 0.3771, 0.9836, 0.6178], ["S", "2a", 0.4217, 0.6065, 0.7391]], "relaxed_in": "r²SCAN", "starting_structure": "a guess, made by putting other elements into another crystal's structure, and relaxing or resizing it with learned potentials"}, "values": {"filled_shells": {"K 3p": {"electrons_per_atom": 6.0, "centre_eV": -13.1, "lower_mark_eV": -13.3, "upper_mark_eV": -12.8}, "Ge 4s": {"electrons_per_atom": 1.2, "centre_eV": -10.03, "lower_mark_eV": -14.9, "upper_mark_eV": -5.7}, "Ge 4p": {"electrons_per_atom": 2.2, "centre_eV": null, "lower_mark_eV": null, "upper_mark_eV": -2.3}, "B 2p": {"electrons_per_atom": 2.3, "centre_eV": null, "lower_mark_eV": null, "upper_mark_eV": -2.3}, "S 3p": {"electrons_per_atom": 4.5, "centre_eV": -2.48, "lower_mark_eV": -6.1, "upper_mark_eV": -0.5}}, "shares_within_0.3_eV_of_the_valence_band_top_percent": {"S 3p": 97, "the rest": 2}, "shares_within_0.3_eV_of_the_conduction_band_bottom_percent": {"S 3p": 47, "Ge 4s": 31, "Ge 4p": 5, "B 2p": 3, "the rest": 15}, "shares_of_the_highest_filled_state_percent": {"S 3p": 98, "the rest": 2}, "shares_of_the_lowest_empty_state_percent": {"S 3p": 47, "Ge 4s": 31, "Ge 4p": 3, "B 2p": 2, "the rest": 16}}, "ground_state": {"method": "r²SCAN", "program": "our DFT code", "energy_above_hull_meV_per_atom": 0, "magnetic_order": "none"}, "notes_on_the_results": {"notes": ["Part of Ge 4p lies far down, among the s bands, which pull its lower mark down to −13.3 eV, and can pull its centre too, which comes out at −6.26 eV, so neither is given as a value.", "Part of B 2p lies far down, among the s bands, which pull its lower mark down to −12.9 eV, and can pull its centre too, which comes out at −6.42 eV, so neither is given as a value.", "The highest energy at which K 3p holds most of the states is −12.81 eV, and the next band begins 0.15 eV above that."]}, "run_times": {"this_property": ["Our DFT code, r²SCAN single point with density of states (28 atoms, 48 k-points, 324-point k-mesh for the density of states): 3.8 min on 16 vCPUs (Intel Xeon)."]}}